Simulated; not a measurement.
{"series": "Competing phases: a (111) superlattice of perovskite BaTiO₃ and BaSnO₃, stress-free", "what_changes": "the number of planes of each", "about": "These values are gathered from the members' own records, and the series may have further members that aren't given here. A pair of members is compared in the methods that have both. The methods disagree on it if two put it in opposite orders, each by more than any stated margin, and it's otherwise too close to tell if one is within that margin. Signs are counted likewise. A percentage is null where the mean size is within the margin. Agreement between methods doesn't show that they're right.", "quantities": [{"quantity": "its energy over the compounds into which it could split, in meV per formula unit", "methods_and_checks": ["DFT in VASP at 0 K, in small ordered cells, from structures that the learned potential PET-MAD proposed. Each functional has its own relaxations, but for HSE06, which is on the r²SCAN+rVV10 structures. For such cells it has no check against measurements."], "members": [{"member": "3 and 1", "r²SCAN+rVV10": 8.4, "PBEsol": 2.0, "LDA": -8.6, "HSE06": 23.4}, {"member": "1 and 1", "r²SCAN+rVV10": -24.0, "PBEsol": -34.4, "LDA": -45.1, "HSE06": -7.3}, {"member": "2 and 2", "r²SCAN+rVV10": 9.3, "PBEsol": 4.2, "LDA": -4.8, "HSE06": 26.8}], "agreement": {"margin": 1.5, "all methods": {"on_each_member's_sign": {"agree": 1, "disagree": 2}, "on_each_pair's_order": {"agree": 2, "disagree": 0, "too_close_to_tell": 1}}, "PBEsol against r²SCAN+rVV10": {"on_each_member's_sign": {"agree": 3, "disagree": 0}, "on_each_pair's_order": {"agree": 2, "disagree": 0, "too_close_to_tell": 1}, "mean_difference": -7.3, "mean_absolute_difference_as_percent_of_the_mean_size": 52.5, "mean_absolute_difference_in_changes_between_members_as_percent_of_their_mean_size": 15.9}, "LDA against r²SCAN+rVV10": {"on_each_member's_sign": {"agree": 1, "disagree": 2}, "on_each_pair's_order": {"agree": 2, "disagree": 0, "too_close_to_tell": 1}, "mean_difference": -17.4, "mean_absolute_difference_as_percent_of_the_mean_size": 125.2, "mean_absolute_difference_in_changes_between_members_as_percent_of_their_mean_size": 21.0}, "HSE06 against r²SCAN+rVV10": {"on_each_member's_sign": {"agree": 3, "disagree": 0}, "on_each_pair's_order": {"agree": 2, "disagree": 0, "too_close_to_tell": 1}, "mean_difference": 16.4, "mean_absolute_difference_as_percent_of_the_mean_size": 118.0, "mean_absolute_difference_in_changes_between_members_as_percent_of_their_mean_size": 7.5}}}]}